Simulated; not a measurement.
{"material": "P-3m1 GeSb₄Te₇(0001) on P4₂/mnm TiO₂(100)", "family": "junctions of semiconductors and insulators", "design": {"substrate": "TiO2", "film": "GeSb4Te7", "fit": 1}, "method": "Our DFT code. r²SCAN+rVV10 with PAW at 480 eV and a dipole correction, on two stoichiometric slabs that meet at one interface, in vacuum. A metal's slab is about 12 Å thick, and another's about 18 to 22 Å, or less in the densest crystals. The learned potential PET-MAD, with D3, thins the strained film, relaxes each slab's far face, and searches the placings of a few stored endings. It moves a magnetic metal, and some other magnets, only as a whole, and those thin as a usual metal does. For up to three pairs of endings, DFT then relaxes up to 6 Å on each side of the interface, with the rest of the film rigid, and the same atoms of each slab alone. The values are those of the pair with the highest work of separation less the cost of its two cuts, which is the potential's less what the bare slabs gain in DFT. Band edges are the unstrained bulk crystals' in HSE06, plus spin–orbit shifts from r²SCAN in VASP where an element is as heavy as Cu (in a magnet, only with Se, Br, Te or I). They are lined up by the atoms' potentials in each slab's middle, and followed to the interface along any field there. Where a metal's carriers enter r²SCAN's own bands, they are read just behind the relaxed atoms. The crystals were relaxed once beforehand in VASP's r²SCAN+rVV10, and PET-MAD ranked their faces.", "check_against_measurements": {"summary": "The valence offsets were compared with published measurements on 103 pairs, whatever face was measured, and the conduction offsets on 40, many of them derived from measured gaps. They were 0.91 and 0.93 eV off (root mean square). Half of the valence offsets were within 0.38 eV, but 19 missed by over 1 eV, and the worst by 3.9 eV. Sorted afterwards, those with a face that is said to be made neutral by a partly filled plane, or with a warning of a field, did no better than predicting no change, and those with a gap of over 6 eV were about 1.2 eV off. The work and the dipole are unchecked. About a fifth of the library was added after this comparison: most of its magnets, ordered alloys and semimetals, every crystal of over 24 atoms, and those with Pr, Nd or a noble gas.", "properties": {"valence offset": {"bar": "missed, with a mean error in a change of 0.92 eV, against a bar of 0.35 and 1.76 for predicting no change", "least_change_taken_as_resolved": "0.95 eV"}, "conduction offset": {"bar": "missed, with a mean error in a change of 0.70 eV, against a bar of 0.35 and 1.42 for predicting no change", "least_change_taken_as_resolved": "0.95 eV"}}}, "no_result": "The band edges of bulk GeSb₄Te₇ couldn't be calculated, so no DFT was run on the interface. The electrons did not reach self-consistency.", "run_times": ["structure search with the learned potential PET-MAD and D3 (276 atoms): 429 s on 16 vCPUs (AMD EPYC).", "r²SCAN+rVV10 potentials and edges of a bulk crystal in our DFT code, 2 runs (6 to 12 atoms): 4 to 17 s each on 16 vCPUs (AMD EPYC).", "HSE06 band edges of a bulk crystal in our DFT code, 2 runs (6 to 12 atoms): 6 to 36 s each on 16 vCPUs (AMD EPYC).", "a step, with no result: 393 s on 16 vCPUs (AMD EPYC)."]}